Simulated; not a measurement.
{"material": "Pm-3m Ni₃Si(111) on P6₃/mmc MoSe₂(0001)", "family": "metals on semiconductors and insulators", "design": {"substrate": "MoSe2", "film": "Ni3Si", "fit": 1}, "method": "One abrupt interface between two stoichiometric slabs in vacuum, at 0 K, with the film strained to the substrate. Indices are on the axes of each space group's standard setting. Each crystal was relaxed beforehand in r²SCAN+rVV10 in VASP. The learned potential PET-MAD ranked its faces and endings, and with D3 chose the arrangement, and but for magnetic metals and some other magnets set the film's thinning and inner displacements and each slab's far face, which DFT holds as they are. r²SCAN+rVV10 in our DFT code (PAW, 480 eV, dipole correction) relaxed up to 6 Å on each side of the interface, and the same atoms of each slab alone, for up to three pairs of endings. The values are those of the pair with the highest work of separation less the cost of its two cuts, which is the potential's less what the bare slabs gain in DFT. Band edges are those of the unstrained bulk crystals in HSE06, plus any spin–orbit shift from r²SCAN in VASP, lined up by the atoms' potentials in each slab's middle, and followed to the interface along any field there.", "check_against_measurements": {"summary": "The barriers were compared with published measurements on 249 pairs, whatever face was measured and with a pair's two barriers related by its measured gap, and were 0.45 eV off for electrons and 0.53 for holes (root mean square), with the largest misses on wide gaps. Their differences between two substrates under one metal beat predicting none, though for electrons only narrowly without the gaps of over 5 eV, but those between two metals on one substrate didn't: they were 0.44 eV off against 0.38, though 70% of those measured at 0.2 eV or more had the right sign. The works were compared with those of 62 pairs, mostly from liquid drops on ceramics or glass and then raised by 28% (the median by which the solid metals' calculated surface energies exceed their liquids' measured surface tensions), and were 0.76 J/m² too high on average, most of all on nitrides, SiC and diamond, and their differences were worse than predicting none (1.04 against 0.54 J/m²). The dipole is unchecked. Where two metals' barriers were calculated to differ by 0.65 eV or more, the measured difference was typically a third of that, so a ranking of metals is the calculation's, and may not hold in real contacts. The 25 electron barriers that were calculated at 0.6 eV or less, with 1.5 eV or more for holes, were 0.5 eV too low on average. About a fifth of the library was added after this comparison: most of its magnets, ordered alloys and semimetals, every crystal of over 24 atoms, and those with Pr, Nd or a noble gas. Eleven electron barriers with those metals, seven of them Cr's, were then 0.77 eV off, or 0.43 without Cr on BN, which was 2.2 eV too low. Three more were stopped unfinished.", "properties": {"electron barrier": {"bar": "missed, with an error in a change of substrate of 0.63 eV, against a bar of 0.40 and 1.31 for predicting no change", "least_change_taken_as_resolved": "0.65 eV"}, "hole barrier": {"bar": "missed, with an error in a change of substrate of 0.80 eV, against a bar of 0.40 and 1.71 for predicting no change", "least_change_taken_as_resolved": "0.8 eV"}}, "failed": {"a barrier's change between two metals on one substrate": "an error of 0.44 eV, against a bar of 0.40 and 0.38 for predicting no change", "work of separation": "an error in a change of 1.04 J/m², against a bar of 0.45 and 0.54 for predicting no change"}}, "known_limit": "Against measurements of liquid metals on crystals with a gap, this method's works of separation did worse than predicting no change. They are those of ideal, clean faces, and can be many times the measured ones, above all on diamond, SiC and nitrides.", "warnings": ["Nothing tests how far the two crystals would react in time, or whether this interface could be grown. Other faces, endings or oxygen contents can give very different values."], "substrate": {"formula": "MoSe2", "space_group": "P6_3/mmc", "lattice_lengths_A": [3.31, 3.31, 13.126], "face": "(0001)", "cells_in_the_ending": 1, "outer_planes_before_relaxing": "Se, Mo at 1.7 Å", "on_the_relaxed_bare_face": "each element's outermost atom lies at a depth of 0.0 Å for Se and 1.7 Å for Mo", "hse06_gap_eV": 1.4, "r2scan_rvv10_gap_without_spin_orbit_coupling_eV": 1.0, "spin_orbit_coupling_included": true, "bare_ionisation_energy_eV": 5.4, "bare_electron_affinity_eV": 4.0}, "film": {"formula": "Ni3Si", "space_group": "Pm-3m", "lattice_lengths_A": [3.458, 3.458, 3.458], "face": "(111)", "cells_in_the_ending": 1, "outer_planes_before_relaxing": "Ni₃Si, Ni₃Si at 2.0 Å", "on_the_relaxed_bare_face": "each element's outermost atom lies at a depth of 0.0 Å for Ni and 0.0 Å for Si", "note": "The lattice lengths are the unstrained crystal's, and the bare levels the strained film's.", "bare_work_function_eV": 5.01}, "fit": "3 cells of Ni₃Si(111) on 7 of MoSe₂(0001), with [11-2] along [5-4-10], in 66.4 Å² and 156 atoms; the film is strained by +3.4% and +3.4% in the plane and −2.0% along its normal", "values": {"electron_barrier_eV": 0.52, "hole_barrier_eV": 0.88, "work_of_separation_J_per_m2": 1.06, "shortest_distance_across_A": 2.4, "interface_dipole_eV": 0.49}, "standard_errors": {}, "definitions": {"electron_barrier_eV": "The substrate's conduction edge less the Fermi level.", "hole_barrier_eV": "The Fermi level less the substrate's valence edge.", "work_of_separation_J_per_m2": "The energy to part the interface into two relaxed slabs, with the film still strained.", "shortest_distance_across_A": "The shortest distance between an atom of the substrate and one of the film.", "interface_dipole_eV": "How far joining raises the film's levels against the substrate's, from where a common vacuum level puts them."}, "search": ["the learned potential PET-MAD, with D3's dispersion, relaxed 32 placings, and has a work of separation of 1.30 J/m² for this one", "MoSe₂ ends, before relaxing and in one cell of its face, in Se, Mo at 1.7 Å", "Ni₃Si ends, before relaxing and in one cell of its face, in Ni₃Si, Ni₃Si at 2.0 Å"], "other_endings": [], "bonding": "shortest distance across 2.40 Å (Ni–Se, the film's atom first); contacts within 1.17 times their covalent radii and 0.7 Å of both atoms' shortest: Ni–Se 9.0 per nm² at 2.40–2.44 Å, Si–Se 1.5 per nm² at 2.62 Å", "structure": {"cell_A": [[-1.655, 8.6, 0.0], [-6.62, -5.733, 0.0], [0.0, 0.0, 50.4]], "symbols": "Se Mo Se Se Mo Se Se Mo Se Se Mo Se Se Mo Se Se Mo Se Se Mo Se Se Mo Se Se Mo Se Se Mo Se Se Mo Se Se Mo Se Se Mo Se Se Mo Se Se Mo Se Se Mo Se Se Mo Se Se Mo Se Se Mo Se Se Mo Se Se Mo Se Se Mo Se Se Mo Se Se Mo Se Se Mo Se Se Mo Se Se Mo Se Se Mo Se Ni Ni Ni Si Ni Ni Ni Si Ni Ni Ni Si Ni Ni Ni Si Ni Ni Ni Si Ni Ni Ni Si Ni Ni Ni Si Ni Ni Ni Si Ni Ni Ni Si Ni Ni Ni Si Ni Ni Ni Si Ni Ni Ni Si Ni Ni Ni Si Ni Ni Ni Si Ni Ni Ni Si Ni Ni Ni Si Ni Ni Ni Si Ni Ni Ni Si", "substrate_atoms": 84, "positions_from_the_learned_potential_A": [[-3.31, -1.91, 7.66], [-4.96, -0.96, 9.31], [-3.31, -1.91, 10.96], [-4.96, -0.96, 14.24], [-3.31, -1.91, 15.9], [-4.96, -0.96, 17.56], [-3.31, -1.91, 20.81], [-4.96, -0.96, 22.47], [-3.31, -1.91, 24.13], [-4.96, -0.95, 27.31], [-3.3, -1.91, 28.97], [-4.96, -0.95, 30.54], [-4.96, 0.96, 7.66], [-6.62, 1.91, 9.31], [-4.96, 0.95, 10.96], [-6.62, 1.91, 14.24], [-4.96, 0.96, 15.9], [-6.62, 1.91, 17.56], [-4.96, 0.96, 20.81], [-6.62, 1.91, 22.47], [-4.96, 0.96, 24.13], [-6.64, 1.92, 27.37], [-4.96, 0.97, 28.97], [-6.58, 1.87, 30.71], [-1.65, 0.96, 7.66], [-3.31, 1.91, 9.31], [-1.65, 0.95, 10.96], [-3.31, 1.91, 14.24], [-1.66, 0.96, 15.9], [-3.31, 1.91, 17.56], [-1.66, 0.96, 20.81], [-3.31, 1.91, 22.47], [-1.66, 0.96, 24.13], [-3.28, 1.93, 27.37], [-1.65, 0.97, 29.05], [-3.35, 1.89, 30.69], [-3.31, 3.82, 7.66], [-4.96, 4.78, 9.31], [-3.31, 3.82, 10.96], [-4.96, 4.78, 14.24], [-3.31, 3.82, 15.9], [-4.96, 4.78, 17.56], [-3.31, 3.82, 20.81], [-4.96, 4.78, 22.47], [-3.31, 3.82, 24.13], [-4.96, 4.75, 27.37], [-3.3, 3.83, 29.06], [-4.97, 4.83, 30.69], [-6.62, 3.82, 7.66], [-6.62, -3.82, 9.31], [-6.62, 3.82, 10.96], [-6.62, -3.82, 14.24], [-6.62, 3.82, 15.9], [-6.62, -3.82, 17.56], [-6.62, 3.82, 20.81], [-6.62, -3.82, 22.47], [-6.62, 3.82, 24.13], [-6.61, -3.84, 27.37], [-6.61, 3.82, 29.05], [-6.59, -3.76, 30.71], [-6.62, -1.91, 7.66], [-1.65, 4.78, 9.31], [-6.62, -1.91, 10.96], [-1.66, 4.78, 14.24], [-6.62, -1.91, 15.9], [-1.66, 4.78, 17.56], [-6.62, -1.91, 20.81], [-1.66, 4.78, 22.47], [-6.62, -1.91, 24.13], [-1.67, 4.8, 27.37], [-6.62, -1.91, 28.98], [-1.6, 4.77, 30.7], [-1.65, 6.69, 7.66], [-1.65, -0.96, 9.31], [-1.65, 6.69, 10.96], [-1.66, -0.96, 14.24], [-1.66, 6.69, 15.9], [-1.66, -0.96, 17.56], [-1.66, 6.69, 20.81], [-1.66, -0.96, 22.47], [-1.66, 6.69, 24.13], [-1.63, -0.93, 27.37], [-1.66, 6.7, 29.04], [-1.71, -0.96, 30.7], [-2.75, 7.63, 42.74], [-3.53, -1.44, 42.74], [-3.57, 5.29, 42.74], [-6.05, 4.78, 42.72], [-7.16, 3.82, 40.81], [-4.66, 4.3, 40.81], [-4.67, -2.38, 40.81], [-3.83, 6.69, 40.84], [-4.94, 5.73, 38.88], [-5.77, -3.34, 38.88], [-2.46, -0.48, 38.88], [-4.94, -0.95, 38.87], [-2.72, 7.63, 36.93], [-3.56, -1.43, 36.9], [-3.57, 5.26, 36.94], [-4.4, -3.8, 36.97], [-5.51, -4.71, 35.01], [-4.69, 4.3, 35.04], [-4.65, -2.39, 34.92], [-3.86, 6.68, 34.93], [-4.9, 5.61, 32.97], [-5.82, -3.32, 32.97], [-2.45, -0.53, 32.97], [-4.93, -0.95, 33.11], [-4.41, 2.85, 42.74], [-6.84, 2.38, 42.74], [-5.22, 0.51, 42.74], [-7.7, 0.0, 42.72], [-2.19, 4.78, 40.81], [-6.32, -0.48, 40.81], [-7.98, 1.44, 40.81], [-5.49, 1.91, 40.84], [-6.59, 0.96, 38.88], [-2.46, 6.21, 38.88], [-5.77, 3.34, 38.88], [-8.25, 2.87, 38.87], [-4.39, 2.86, 36.94], [-6.86, 2.41, 36.93], [-5.22, 0.48, 36.9], [-7.68, 0.0, 36.97], [-2.16, 4.81, 35.04], [-6.33, -0.49, 34.92], [-7.91, 1.42, 35.02], [-5.46, 1.9, 34.93], [-6.56, 1.0, 32.97], [-2.47, 6.26, 33.08], [-5.8, 3.31, 33.09], [-8.25, 2.87, 33.27], [-6.06, -1.93, 42.74], [-1.87, 3.34, 42.74], [-6.88, -4.27, 42.74], [-2.74, 0.96, 42.72], [-3.85, 0.0, 40.81], [-1.35, 0.48, 40.81], [-3.01, 2.4, 40.81], [-7.14, -2.86, 40.84], [-1.63, 1.91, 38.88], [-4.11, 1.44, 38.88], [-7.42, -1.44, 38.88], [-3.28, 3.82, 38.87], [-6.04, -1.91, 36.9], [-1.9, 3.35, 36.94], [-6.89, -4.3, 36.93], [-2.74, 0.94, 36.97], [-3.84, 0.02, 34.93], [-1.4, 0.44, 35.01], [-2.99, 2.37, 35.04], [-7.14, -2.83, 34.93], [-1.57, 1.9, 33.08], [-4.02, 1.52, 32.97], [-0.93, 4.34, 32.98], [-3.28, 3.83, 33.28]], "relaxed_positions_A": [[-3.31, -1.91, 7.66], [-4.96, -0.96, 9.31], [-3.31, -1.91, 10.96], [-4.96, -0.96, 14.24], [-3.31, -1.91, 15.9], [-4.96, -0.96, 17.56], [-3.31, -1.91, 20.81], [-4.96, -0.96, 22.47], [-3.31, -1.91, 24.13], [-4.95, -0.95, 27.27], [-3.29, -1.91, 28.94], [-4.95, -0.95, 30.5], [-4.96, 0.96, 7.66], [-6.62, 1.91, 9.31], [-4.96, 0.95, 10.96], [-6.62, 1.91, 14.24], [-4.96, 0.96, 15.9], [-6.62, 1.91, 17.56], [-4.96, 0.96, 20.81], [-6.62, 1.91, 22.47], [-4.96, 0.96, 24.13], [-6.64, 1.92, 27.34], [-4.96, 0.97, 28.94], [-6.56, 1.85, 30.7], [-1.65, 0.96, 7.66], [-3.31, 1.91, 9.31], [-1.65, 0.95, 10.96], [-3.31, 1.91, 14.24], [-1.66, 0.96, 15.9], [-3.31, 1.91, 17.56], [-1.66, 0.96, 20.81], [-3.31, 1.91, 22.47], [-1.66, 0.96, 24.13], [-3.26, 1.94, 27.36], [-1.63, 0.96, 29.03], [-3.35, 1.88, 30.68], [-3.31, 3.82, 7.66], [-4.96, 4.78, 9.31], [-3.31, 3.82, 10.96], [-4.96, 4.78, 14.24], [-3.31, 3.82, 15.9], [-4.96, 4.78, 17.56], [-3.31, 3.82, 20.81], [-4.96, 4.78, 22.47], [-3.31, 3.82, 24.13], [-4.95, 4.74, 27.36], [-3.3, 3.83, 29.05], [-4.96, 4.85, 30.68], [-6.62, 3.82, 7.66], [-6.62, -3.82, 9.31], [-6.62, 3.82, 10.96], [-6.62, -3.82, 14.24], [-6.62, 3.82, 15.9], [-6.62, -3.82, 17.56], [-6.62, 3.82, 20.81], [-6.62, -3.82, 22.47], [-6.62, 3.82, 24.13], [-6.6, -3.85, 27.34], [-6.61, 3.81, 29.03], [-6.58, -3.75, 30.71], [-6.62, -1.91, 7.66], [-1.65, 4.78, 9.31], [-6.62, -1.91, 10.96], [-1.66, 4.78, 14.24], [-6.62, -1.91, 15.9], [-1.66, 4.78, 17.56], [-6.62, -1.91, 20.81], [-1.66, 4.78, 22.47], [-6.62, -1.91, 24.13], [-1.68, 4.8, 27.36], [-6.61, -1.92, 28.94], [-1.58, 4.75, 30.68], [-1.65, 6.69, 7.66], [-1.65, -0.96, 9.31], [-1.65, 6.69, 10.96], [-1.66, -0.96, 14.24], [-1.66, 6.69, 15.9], [-1.66, -0.96, 17.56], [-1.66, 6.69, 20.81], [-1.66, -0.96, 22.47], [-1.66, 6.69, 24.13], [-1.62, -0.93, 27.34], [-1.65, 6.7, 29.03], [-1.72, -0.96, 30.71], [-2.76, 7.63, 42.77], [-3.54, -1.44, 42.76], [-3.57, 5.29, 42.77], [-6.05, 4.78, 42.75], [-7.16, 3.82, 40.84], [-4.67, 4.3, 40.84], [-4.67, -2.38, 40.84], [-3.84, 6.69, 40.87], [-4.94, 5.74, 38.91], [-5.77, -3.34, 38.9], [-2.46, -0.48, 38.91], [-4.94, -0.95, 38.89], [-2.71, 7.61, 36.94], [-3.56, -1.4, 36.92], [-3.59, 5.26, 36.96], [-4.4, -3.8, 37.0], [-5.54, -4.67, 35.03], [-4.71, 4.29, 35.05], [-4.63, -2.38, 34.94], [-3.89, 6.67, 34.97], [-4.88, 5.57, 32.97], [-5.78, -3.3, 32.97], [-2.5, -0.51, 32.96], [-4.94, -0.95, 33.11], [-4.41, 2.85, 42.77], [-6.85, 2.38, 42.76], [-5.23, 0.51, 42.77], [-7.71, 0.01, 42.75], [-2.2, 4.78, 40.84], [-6.33, -0.48, 40.84], [-7.98, 1.44, 40.84], [-5.49, 1.91, 40.87], [-6.6, 0.96, 38.91], [-2.46, 6.21, 38.9], [-5.77, 3.34, 38.91], [-8.25, 2.87, 38.89], [-4.39, 2.85, 36.96], [-6.86, 2.44, 36.95], [-5.25, 0.48, 36.91], [-7.68, -0.0, 37.0], [-2.18, 4.83, 35.06], [-6.34, -0.51, 34.93], [-7.87, 1.42, 35.03], [-5.45, 1.89, 34.97], [-6.56, 0.95, 32.97], [-2.49, 6.31, 33.12], [-5.84, 3.28, 33.12], [-8.25, 2.87, 33.3], [-6.07, -1.93, 42.77], [-1.88, 3.34, 42.76], [-6.88, -4.27, 42.77], [-2.74, 0.96, 42.75], [-3.85, 0.0, 40.84], [-1.36, 0.48, 40.84], [-3.02, 2.4, 40.84], [-7.15, -2.86, 40.87], [-1.63, 1.91, 38.91], [-4.12, 1.44, 38.9], [-7.43, -1.43, 38.91], [-3.29, 3.83, 38.89], [-6.04, -1.93, 36.92], [-1.9, 3.36, 36.96], [-6.92, -4.3, 36.94], [-2.75, 0.94, 37.0], [-3.86, 0.04, 34.94], [-1.42, 0.39, 35.02], [-2.97, 2.36, 35.05], [-7.15, -2.82, 34.97], [-1.54, 1.88, 33.12], [-4.01, 1.57, 32.97], [-0.98, 4.33, 32.97], [-3.29, 3.82, 33.31]], "largest_force_eV_per_A": 0.015}, "run_times": ["structure search with the learned potential PET-MAD and D3 (156 atoms): 193 s on 16 vCPUs (AMD EPYC).", "r²SCAN+rVV10 potentials and edges of a bulk crystal in our DFT code (6 atoms): 5 s on 16 vCPUs (AMD EPYC).", "HSE06 band edges of a bulk crystal in our DFT code (6 atoms): 9 s on 16 vCPUs (AMD EPYC).", "r²SCAN+rVV10 relaxation of a slab in our DFT code, 3 runs (72 to 156 atoms): 43 to 359 s each on 16 vCPUs (AMD EPYC).", "r²SCAN+rVV10 single point of a slab in our DFT code, 3 runs (72 to 156 atoms): 40 to 652 s each on 16 vCPUs (AMD EPYC)."]}